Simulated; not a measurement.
{"reaction": "CuCl + SiHCl3 → Cu(SiCl3) + HCl", "what": "Silylation in the gas: the SiCl3 of SiHCl3 takes the place of Cl on Cu, and that leaves with its H.", "about": "One reaction of two uncharged molecules in the gas. The first is a precursor for atomic layer or chemical vapour deposition, a fragment of one or the product of its earlier exchanges, and the other a co-reactant, etchant, by-product or radical that it may meet. Such reactions run where doses overlap, and are only analogues of those on a surface. The reaction was listed by rule, so the same pair may react faster in another way, and its molecules may never have been made. Each is taken as a monomer, though some, such as BH3 and many of Al's, dimerise. Formulas show which atoms are joined, and no multiple bonds.", "method": {"program": "PySCF 2.15.1, in Gaussian basis sets with density fitting. Elements beyond Kr have scalar-relativistic core potentials, and lighter ones no relativity.", "search": "The learned potential OrbMol-v2 searched each molecule's shapes, conformers and spins. It sought the path from random guesses with the bonds half made, and by drawing the free molecules together, and followed each saddle down on both sides. Isomers of one complex are taken to interconvert freely.", "structures": "The lowest few forms of each molecule and the lowest path's saddles were relaxed in ωB97X-D3(BJ), in def2-TZVP with def2-SVP on C and H. So were that path's intermediates, and the reactants' complex and the deepest one where the potential binds them by over 34 kJ/mol, in one whole spin. That functional also gave the harmonic vibrations (by finite differences), the dipoles, the Mayer bond orders and the Hirshfeld charges, whose free atoms are spherical, spin-restricted Hartree–Fock ones.", "energies": "Single points on those structures in def2-TZVPD, with no counterpoise correction. ωB97M-V is the main method, and each molecule has the spin that is lowest in it. Open shells are unrestricted, and so is a singlet saddle, pair's complex or molecule with a partly filled d shell, where ωB97X-D3(BJ) finds that lower. Those states were tested for stability only in that functional, from which the others start. The d⁰ molecules of Cr, Ru and Os were tested too, unless a doubt says otherwise, but are taken as open shells only where all four functionals prefer that by 8 kJ/mol or more, since exact exchange favours it. Other singlet molecules are restricted and untested. r²SCAN has no exact exchange, and usually puts barriers too low. Spin–orbit coupling is left out, but for the levels of free O, OH and halogen atoms, which are from separate first-order PBE0 runs in our DFT code.", "CCSD(T)": "On restricted Hartree–Fock orbitals with a frozen core, in def2-TZVPP, plus MP2's change on going to def2-QZVPP. It isn't extrapolated to a complete basis. Transition metals' outer s and p shells, and the d shells of Ga to Br and In to I, are correlated in these valence bases with no counterpoise correction, which overbinds their saddles and complexes (by up to 26 kJ/mol, or 39%, in a few tests in MP2).", "thermal_terms": "Ideal gases at 1 bar, of rigid rotors with unscaled harmonic vibrations, each in one conformer. The entropy of modes under about 100 cm⁻¹ is damped by Grimme's formula. All the methods share these terms.", "rates": "Transition-state theory from the free reactants over each saddle, with Eckart's tunnelling. That is in series with their meeting, as hard spheres 5 Å across, and with the products' parting, by detailed balance with such a meeting (or for a single product, with its falling apart at kT/h). They're forward rates, in the limit of high pressure, with any complex in a steady state. An error of 10 kJ/mol changes one eightfold at 300 °C. The shared entropies' error can be tenfold too, and isn't in the spread."}, "known_errors": ["Against measurements on small molecules, ωB97M-V missed three of our five marks. Its reaction enthalpies are off by 7 kJ/mol on average (8%) in 27 cases with no transition metal, which passed, and by 20 (24%) in 14 with one, which missed. Its 16 rates of abstraction are off threefold on average, which passed. Its 12 other rates are off twentyfold, and their changes between like cases by 106%, which missed. The worst are its only two of transition metals: Ti(NMe2)4 with NH3 is ten million times too slow, for no known reason, and Fe(CO)4 with H2, which changes spin, 20,000 times too fast. Its 20 activation energies are off by 7 kJ/mol (42%), which missed. In that order CCSD(T), which lacks that Ti case, is off by 6%, 16%, elevenfold, eightfold and 21%. Four more cases have no calculated rate. Nearly all the rates are of silanes and germanes, and none is of Mo, W, Ru, Rh or Ir, nor of an exchange between centres, a silylation, an addition to an oxo or a transfer of O.", "In 47 random cases with a rate, most of them small, a separate search from other random starts gave one over ten times higher in 1 (2%), by 300,000 times, and over ten times lower in 2.", "DFT refines only the potential's lowest saddle for a stage, unless that fails. "], "molecules": {"CuCl": {"spin": "singlet", "reacting_bonds": ["Cu–Cl 2.08 Å, order 0.94"], "charges_e": ["Cu +0.42"], "dipole_D": 5.57, "symmetry_number": 1}, "SiHCl3": {"spin": "singlet", "reacting_bonds": ["H–Si 1.47 Å, order 0.94"], "dipole_D": 0.83, "symmetry_number": 3}, "Cu(SiCl3)": {"spin": "singlet", "reacting_bonds": ["Cu–Si 2.23 Å, order 1.04"], "charges_e": ["Cu +0.30"], "dipole_D": 5.52, "symmetry_number": 3}, "HCl": {"spin": "singlet", "reacting_bonds": ["H–Cl 1.28 Å, order 0.99"], "dipole_D": 1.26, "symmetry_number": 1}}, "reaction_enthalpy_at_298_K_kJ_mol": {"ωB97M-V": 52.6, "PW6B95-D3(BJ)": 45.7, "PBE0-D3(BJ)": 41.9, "r²SCAN-D4": 39.6, "CCSD(T)": 53.1, "range": "13.5 kJ/mol, 29% of their mean size", "signs": "agree"}, "of_which_zero_point_kJ_mol": -6.1, "reaction_entropy_at_298_K_J_mol_K": -4.0, "ωB97M-V_reaction_free_energy_at_1_bar_kJ_mol": {"100 °C": 54.4, "200 °C": 55.1, "300 °C": 55.8, "400 °C": 56.5}, "paths": [{"whole_spin": "singlet", "tries": 216, "path": "The lowest found. A lower one may exist.", "stages": [{"saddle_between": "the reactants' complex and the products' complex, by descents in DFT", "imaginary_mode_cm-1": "82i", "enthalpy_over_the_free_reactants_at_298_K_kJ_mol": {"ωB97M-V": 85.8, "PW6B95-D3(BJ)": 79.6, "PBE0-D3(BJ)": 76.2, "r²SCAN-D4": 70.2, "CCSD(T)": 82.8, "range": "15.6 kJ/mol, 20% of their mean size", "signs": "agree"}, "of_which_zero_point_kJ_mol": -4.6, "entropy_at_298_K_J_mol_K": -128.0, "parting": ["Cu–Cl 2.28 Å, order 0.47", "H–Si 2.96 Å, order 0.06"], "forming": ["Cu–Si 2.70 Å, order 0.23", "H–Cl 1.30 Å, order 0.90"], "other_bonds_between_the_two": ["Cu–Cl 2.17 Å, order 0.69"], "charge_on_the_first_reactants_atoms_e": 0.32, "structure_Å": "Cu 0.00 0.00 0.00; Cl 1.52 0.66 1.57; Cl -3.85 1.25 1.11; Si -2.28 -0.08 1.44; H 0.45 0.64 2.31; Cl -3.28 -1.85 1.86; Cl -1.86 -0.58 -0.97"}], "lowest_complexes_found": [{"what": "the reactants' complex", "enthalpy_over_the_free_reactants_at_298_K_kJ_mol": {"ωB97M-V": -74.0, "PW6B95-D3(BJ)": -77.6, "PBE0-D3(BJ)": -81.2, "r²SCAN-D4": -100.9, "range": "26.9 kJ/mol, 32% of their mean size", "signs": "agree"}, "entropy_at_298_K_J_mol_K": -129.0, "parting": ["Cu–Cl 2.09 Å, order 0.97", "H–Si 1.46 Å, order 0.95"], "forming": ["Cu–Si 2.93 Å, order 0.08", "H–Cl 4.15 Å, order 0.00"], "other_bonds_between_the_two": ["Cu–Cl 2.22 Å, order 0.48"], "charge_on_the_first_reactants_atoms_e": -0.18}]}], "rates": {"°C": [100, 200, 300, 400], "log10_rate_constant_cm3_per_molecule_and_s": {"ωB97M-V": [-25.2, -22.6, -20.8, -19.6], "PW6B95-D3(BJ)": [-24.4, -21.9, -20.3, -19.1], "PBE0-D3(BJ)": [-23.9, -21.5, -20.0, -18.9], "r²SCAN-D4": [-23.0, -20.9, -19.4, -18.4], "CCSD(T)": [-24.8, -22.3, -20.6, -19.4], "range": [2.2, 1.7, 1.4, 1.2]}, "ωB97M-V_log10_chance_per_collision": [-15.7, -13.1, -11.4, -10.2], "ωB97M-V_limited_at_300_°C_by": "a saddle", "ωB97M-V_tunnelling_factor_at_the_highest_saddle": [1.0, 1.0, 1.0, 1.0]}, "run_times": ["search over shapes, conformers and spins, with the learned potential OrbMol-v2, 4 runs (2 to 5 atoms): 8 to 16 s each on 4 vCPUs (AMD EPYC).", "ωB97X-D3(BJ) relaxations and vibrations, and single points in four functionals, in PySCF, 2 runs (2 to 5 atoms): 22 to 493 s each on 16 vCPUs (AMD EPYC, Intel Xeon).", "ωB97X-D3(BJ) relaxations and vibrations, and single points in four functionals, in PySCF (5 atoms): 83 s on 8 vCPUs (Intel Xeon).", "ωB97X-D3(BJ) relaxations and vibrations, and single points in four functionals, in PySCF (2 atoms): 8 s on 4 vCPUs (AMD EPYC).", "search for a reaction's path, with the learned potential OrbMol-v2, 2 runs (7 atoms): 165 to 238 s each on 16 vCPUs (AMD EPYC).", "ωB97X-D3(BJ) saddle search and vibrations, and single points in four functionals, in PySCF (7 atoms): 1,166 s on 8 vCPUs (AMD EPYC).", "ωB97X-D3(BJ) relaxation of a complex, its vibrations, and single points in four functionals, in PySCF (7 atoms): 363 s on 8 vCPUs (AMD EPYC).", "CCSD(T) in a triple-zeta basis, and MP2 in that and a quadruple-zeta one, in PySCF (7 atoms): 858 s on 16 vCPUs (AMD EPYC).", "CCSD(T) in a triple-zeta basis, and MP2 in that and a quadruple-zeta one, in PySCF, 3 runs (2 to 5 atoms): 4 to 143 s each on 4 vCPUs (AMD EPYC).", "CCSD(T) in a triple-zeta basis, and MP2 in that and a quadruple-zeta one, in PySCF (5 atoms): 452 s on 8 vCPUs (AMD EPYC)."]}